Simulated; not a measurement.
{"title": "Ordered monolayers of R–C≡CH (R = phenyl) on bare Al(111)", "method": "Plane-wave PAW DFT in VASP 6.6.1, at 0 K with no vibrations. rev-vdW-DF2 relaxed the structures, and r²SCAN+rVV10, optB88-vdW and BEEF-vdW are single points on those. The three vdW-DFs use VASP's recommended PAW datasets at 500 eV, and r²SCAN+rVV10 harder ones at 600 eV. The single points have real-space projectors, a dipole correction and on a metal a finer mesh of k-points than the relaxations. Smearing is Gaussian, of 0.15 eV on a metal and otherwise 0.03, and energies are extrapolated to none. At each density, rigid molecules with extended chains were packed from random starts, the learned potential PET-MAD-S with D3 relaxed and varied the best of those, and DFT relaxed the lowest few. The free molecule is the lowest of up to four conformers, with its chain extended.", "known_errors": "This kind of calculation missed our marks against measured monolayers, each of which was compared at its measured density, or else at the one with the lowest energy per molecule. For 33 layers the change of work function was off by 0.5 to 0.6 eV (69 to 87%, by the functional), mostly too negative, which is about as poor as guessing one value. Only 8 of those were measured from a clean face, and there rev-vdW-DF2 was off by 0.4 eV (56%). The tilts of 22 were off by 23° (109%), mostly too large. The thicknesses of 13 were off by 18%, and the densities of 18 by 19%, both mostly too small. The energies are unchecked. A second, harder search of 55 random layers found a packing over 0.1 eV lower for 3 of them, by up to 0.3 eV (16%). It moved their changes of work function, which depend strongly on the packing, by about 0.14 eV (12%) on average, and by up to 1.6 eV. Finer k-points moved 16 layers' energies by at most 0.02 eV (0.3% on average). The layer is a perfect crystal with at most three molecules in its cell, on a flat face. So small a cell can space the heads unevenly, which overstates a layer's crowding. A real layer has disordered chains, domains and pinholes, and may rebuild the face, as thiolates do on Cu, Ag and Au by binding adatoms. The search started from the stated form of the head, with acidic protons free to move, so another form may be lower. No barrier to forming the layer, or to its falling apart, was calculated. The energies leave out the entropy that a gas loses on binding, and any solvent, so they don't by themselves say which density forms. ", "face": {"name": "bare Al(111)", "made": "The slab was cut from the bulk crystal, with 4 atomic layers. The lowest 2 are held at the bulk's places. It keeps the lattice constants of r²SCAN+rVV10, and was relaxed again in each layer's own cell.", "known_error": "This slab is thin: in single points with six more planes, three layers bound 0.05 to 0.14 eV (3 to 4%) more weakly, and their changes of work function were up to 0.1 eV (8%) more negative."}, "molecule": {"formula": "C₈H₆", "smiles": "C#Cc1ccccc1", "R": "phenyl"}, "equation": "R–C≡CH → RCC* + ½ H₂", "notation": "* marks what is on the face, and a negative energy is downhill from the clean face and the gas. A tilt is from the face's normal, and the thickness runs from the clean face's highest atom to each molecule's highest, both other than H, and is averaged over the cell's molecules. The change of work function is that of the vacuum level over the face, against that under the slab.", "layers": [{"molecules_per_nm²": 4.84, "area_per_molecule_Å²": 20.7, "molecules_in_the_cell": 2, "k_points": "6×8", "energy_of_the_equation_per_molecule_eV": {"rev-vdW-DF2": -0.89, "r²SCAN+rVV10": -0.91, "optB88-vdW": -1.09, "BEEF-vdW": -0.7}, "energy_per_area_in_rev-vdW-DF2_eV_per_nm²": -4.3, "change_of_work_function_eV": {"rev-vdW-DF2": -1.07, "r²SCAN+rVV10": -1.17, "optB88-vdW": -1.0, "BEEF-vdW": -0.99}, "work_function_of_the_clean_slab_eV": {"rev-vdW-DF2": 4.24, "r²SCAN+rVV10": 4.16, "optB88-vdW": 4.21, "BEEF-vdW": 4.27}, "tilt_of_each_tail_degrees": [11, 3], "thickness_Å": 7.2, "each_molecule's_bonds_to_the_face_Å": ["C–Al 1.94", "C–Al 2.13, C–Al 2.15, C–Al 2.19"], "packings_relaxed_with_the_potential": 63, "DFT's_other_packings_above_it_eV_per_molecule": [0.03, 0.05]}, {"molecules_per_nm²": 4.15, "area_per_molecule_Å²": 24.1, "molecules_in_the_cell": 2, "k_points": "4×9", "energy_of_the_equation_per_molecule_eV": {"rev-vdW-DF2": -1.01, "r²SCAN+rVV10": -1.02, "optB88-vdW": -1.16, "BEEF-vdW": -0.7}, "energy_per_area_in_rev-vdW-DF2_eV_per_nm²": -4.2, "change_of_work_function_eV": {"rev-vdW-DF2": -0.82, "r²SCAN+rVV10": -0.94, "optB88-vdW": -0.78, "BEEF-vdW": -0.78}, "work_function_of_the_clean_slab_eV": {"rev-vdW-DF2": 4.23, "r²SCAN+rVV10": 4.15, "optB88-vdW": 4.21, "BEEF-vdW": 4.27}, "tilt_of_each_tail_degrees": [12, 46], "thickness_Å": 5.8, "each_molecule's_bonds_to_the_face_Å": ["C–Al 2.00, C–Al 2.02, C–Al 2.04, C–Al 2.25", "C–Al 1.99, C–Al 2.23"], "packings_relaxed_with_the_potential": 60, "DFT's_other_packings_above_it_eV_per_molecule": [0.12, 0.14]}, {"molecules_per_nm²": 3.63, "area_per_molecule_Å²": 27.6, "molecules_in_the_cell": 1, "k_points": "7×8", "energy_of_the_equation_per_molecule_eV": {"rev-vdW-DF2": -0.87, "r²SCAN+rVV10": -0.85, "optB88-vdW": -1.01, "BEEF-vdW": -0.64}, "energy_per_area_in_rev-vdW-DF2_eV_per_nm²": -3.1, "change_of_work_function_eV": {"rev-vdW-DF2": -1.01, "r²SCAN+rVV10": -1.13, "optB88-vdW": -0.95, "BEEF-vdW": -0.95}, "work_function_of_the_clean_slab_eV": {"rev-vdW-DF2": 4.25, "r²SCAN+rVV10": 4.17, "optB88-vdW": 4.23, "BEEF-vdW": 4.29}, "tilt_of_each_tail_degrees": [38], "thickness_Å": 5.8, "each_molecule's_bonds_to_the_face_Å": ["C–Al 2.02, C–Al 2.32, C–Al 2.32"], "packings_relaxed_with_the_potential": 53, "DFT's_other_packings_above_it_eV_per_molecule": [0.0, 0.04]}], "between_the_densities": {"molecules_per_nm²_with_the_lowest_energy_per_molecule": {"rev-vdW-DF2": 4.15, "r²SCAN+rVV10": 4.15, "optB88-vdW": 4.15, "BEEF-vdW": 4.84}, "one_density_is_within_0.05_eV_of_the_lowest_in_every_method": true, "energy_of_each_added_molecule_eV": {"from 3.63 to 4.15 per nm²": {"rev-vdW-DF2": -2.0, "r²SCAN+rVV10": -2.2, "optB88-vdW": -2.2, "BEEF-vdW": -1.1}, "from 4.15 to 4.84 per nm²": {"rev-vdW-DF2": -0.2, "r²SCAN+rVV10": -0.3, "optB88-vdW": -0.7, "BEEF-vdW": -0.8}}, "note": "An added molecule's energy is a small difference between two layers, which magnifies their errors several times."}, "structure_of_one_layer": {"molecules_per_nm²": 4.15, "cell_Å": [[-9.871, -2.442, 0.0], [0.0, -4.885, 0.0], [0.0, 0.0, 36.0]], "atoms_Å": ["Al -2.82 -3.26 1.00 held", "Al -1.41 -4.07 3.30 held", "Al 0.01 0.00 5.73", "Al -8.51 -3.27 8.21", "Al 0.00 -3.26 1.00 held", "Al -8.46 -6.51 3.30 held", "Al -7.08 -2.47 5.64", "Al -5.77 -3.12 8.20", "Al -1.41 -0.81 1.00 held", "Al 0.00 -1.63 3.30 held", "Al -8.50 -4.88 5.59", "Al -7.06 -5.60 7.86", "Al -7.05 -5.70 1.00 held", "Al -5.64 -1.63 3.30 held", "Al -4.29 -2.47 5.68", "Al -2.77 -3.32 8.05", "Al -8.46 -3.26 1.00 held", "Al -7.05 -4.07 3.30 held", "Al -5.64 -4.87 5.64", "Al -4.20 -5.75 8.03", "Al -5.64 -3.26 1.00 held", "Al -4.23 -4.07 3.30 held", "Al -2.87 -4.90 5.67", "Al -1.43 -0.90 7.91", "Al -4.23 -5.70 1.00 held", "Al -2.82 -1.63 3.30 held", "Al -1.43 -2.47 5.59", "Al -0.02 -3.24 8.07", "C -4.13 -4.20 9.30", "C -5.03 -3.54 10.04", "C -5.29 -3.36 11.44", "C -6.15 -2.35 11.92", "C -6.37 -2.18 13.28", "C -5.74 -3.03 14.20", "C -4.88 -4.04 13.75", "C -4.66 -4.21 12.39", "H -6.65 -1.70 11.19", "H -7.02 -1.38 13.63", "H -5.91 -2.90 15.27", "H -4.40 -4.71 14.47", "H -3.99 -5.00 12.02", "C -9.04 -6.95 9.70", "C -9.46 -6.17 10.59", "C -9.97 -5.30 11.58", "C -9.12 -4.42 12.28", "C -9.65 -3.57 13.24", "C -11.02 -3.56 13.51", "C -11.87 -4.42 12.82", "C -11.36 -5.29 11.86", "H -8.05 -4.41 12.05", "H -8.98 -2.88 13.77", "H -11.43 -2.86 14.25", "H -12.94 -4.43 13.03", "H -12.02 -5.97 11.31"]}, "run_times": ["rev-vdW-DF2 relaxation of a molecule in VASP, with the learned potential PET-MAD-S choosing the steps (14 atoms): 182 s on 32 vCPUs (AMD EPYC).", "single points of a molecule in VASP, in rev-vdW-DF2, optB88-vdW, BEEF-vdW (14 atoms): 249 s on 32 vCPUs (AMD EPYC).", "single points of a molecule in VASP, in r²SCAN+rVV10 (14 atoms): 200 s on 32 vCPUs (AMD EPYC).", "rev-vdW-DF2 relaxation of a molecule in VASP, with the learned potential PET-MAD-S choosing the steps (2 atoms): 160 s on 8 vCPUs (AMD EPYC).", "single points of a molecule in VASP, in rev-vdW-DF2, optB88-vdW, BEEF-vdW (2 atoms): 206 s on 8 vCPUs (AMD EPYC).", "single points of a molecule in VASP, in r²SCAN+rVV10 (2 atoms): 183 s on 8 vCPUs (AMD EPYC).", "search over packings with the learned potential PET-MAD-S and D3, 2 runs (50 to 54 atoms): 213 to 223 s each on 32 vCPUs (Intel Xeon).", "rev-vdW-DF2 relaxation in VASP, with the learned potential PET-MAD-S choosing the steps, 15 runs (16 to 50 atoms): 213 to 1,222 s each on 16 vCPUs (AMD EPYC, Intel Xeon).", "single points in VASP, in rev-vdW-DF2, optB88-vdW, BEEF-vdW, 10 runs (16 to 50 atoms): 394 to 1,284 s each on 16 vCPUs (AMD EPYC, Intel Xeon).", "single points in VASP, in r²SCAN+rVV10, 6 runs (16 to 54 atoms): 855 to 3,109 s each on 32 vCPUs (AMD EPYC).", "single points in VASP, in rev-vdW-DF2, with spin, 2 runs (29 to 50 atoms): 342 to 369 s each on 16 vCPUs (AMD EPYC).", "rev-vdW-DF2 relaxation in VASP, with the learned potential PET-MAD-S choosing the steps, 3 runs (54 atoms): 1,974 to 3,824 s each on 32 vCPUs (AMD EPYC).", "single points in VASP, in rev-vdW-DF2, optB88-vdW, BEEF-vdW, 2 runs (54 atoms): 1,560 to 1,659 s each on 32 vCPUs (AMD EPYC, Intel Xeon).", "single points in VASP, in rev-vdW-DF2, with spin (54 atoms): 583 s on 32 vCPUs (Intel Xeon).", "search over packings with the learned potential PET-MAD-S and D3 (29 atoms): 97 s on 16 vCPUs (Intel Xeon)."]}